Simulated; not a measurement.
{"formula": "Ag2MnGeS4", "space_group": "Pna2_1", "property": "Bader charges", "method": {"name": "r²SCAN, with Bader's analysis of the density", "program": "our DFT code", "known_error": "In our tests on over 100 crystals, our DFT code's and VASP's mean charges of an element differed by 0.01 e in the median, and by about 0.3 e at most, in perchlorates, where our DFT code's match a calculation with all the electrons."}, "notes": ["A Bader charge is not an oxidation state: in a salt it's usually smaller, and in an alloy it also counts how the atoms share the space.", "Our own script averages the atoms' charges, and gives any maximum of the density on a bond between two like atoms of a non-metal or metalloid to those atoms.", "The remaining notes are on the crystal's structure and ground state.", "r²SCAN can choose the wrong magnetic order, or give one to a crystal that really has none."], "caution": "The crystal's structure or ground state is in some doubt; see the notes after the results.", "structure": {"cell": {"a": 13.54, "b": 7.969, "c": 6.56}, "sites": [["Ag", "4a", 0.0746, 0.2415, 0], ["Ag", "4a", 0.1601, 0.9904, 0.4867], ["Mn", "4a", 0.1613, 0.4852, 0.4991], ["Ge", "4a", 0.0901, 0.737, 0.0037], ["S", "4a", 0.0659, 0.2468, 0.6117], ["S", "4a", 0.0962, 0.7295, 0.6641], ["S", "4a", 0.1635, 0.5104, 0.1314], ["S", "4a", 0.1668, 0.9713, 0.1046]], "relaxed_in": "r²SCAN", "starting_structure": "a guess, made by putting other elements into another crystal's structure, and relaxing or resizing it with learned potentials"}, "values": {"mean_charges_e": {"Ag": 0.45, "Mn": 1.24, "Ge": 1.43, "S": -0.89}, "mean_basin_volumes_Å3": {"Ag": 21.9, "Mn": 14.2, "Ge": 13.0, "S": 26.5}}, "ground_state": {"method": "r²SCAN", "program": "our DFT code", "energy_above_hull_meV_per_atom": 0, "magnetic_order": "antiferromagnetic"}, "notes_on_the_results": {"notes": ["The remaining notes are on the crystal's structure and ground state.", "Without a U, the gap in r²SCAN of a compound with moments on an open d shell can be several times too narrow."]}, "run_times": {"this_property": ["Our DFT code, r²SCAN single point with Bader charges (32 atoms, 60 k-points, spin-polarised): 2.2 min on 16 vCPUs (AMD EPYC)."]}}